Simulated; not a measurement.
{"material": "R-3m GeSb₂Te₄(0001) on Cm ScAl₃N₄(010) [wurtzite (11-20)]", "family": "junctions of semiconductors and insulators", "design": {"substrate": "ScAl3N4", "film": "GeSb2Te4", "fit": 1}, "method": "One abrupt interface between two stoichiometric slabs in vacuum, at 0 K, with the film strained to the substrate. Indices are on the axes of each space group's standard setting. Each crystal was relaxed beforehand in r²SCAN+rVV10 in VASP. The learned potential PET-MAD ranked its faces and endings, and with D3 chose the arrangement, and but for magnetic metals and some other magnets set the film's thinning and inner displacements and each slab's far face, which DFT holds as they are. r²SCAN+rVV10 in our DFT code (PAW, 480 eV, dipole correction) relaxed up to 6 Å on each side of the interface, and the same atoms of each slab alone, for up to three pairs of endings. The values are those of the pair with the highest work of separation less the cost of its two cuts, which is the potential's less what the bare slabs gain in DFT. Band edges are those of the unstrained bulk crystals in HSE06, plus any spin–orbit shift, lined up by the atoms' potentials in each slab's middle, and followed to the interface along any field there. The spin–orbit shifts of GeSb₂Te₄ are HSE06's own, on that build. They're how far the whole zone's edges move, against the mean potential, when the coupling is turned on.", "check_against_measurements": {"summary": "The valence offsets were compared with published measurements on 103 pairs, whatever face was measured, and the conduction offsets on 40, many of them derived from measured gaps. They were 0.91 and 0.93 eV off (root mean square). Half of the valence offsets were within 0.38 eV, but 19 missed by over 1 eV, and the worst by 3.9 eV. Sorted afterwards, those with a face that is said to be made neutral by a partly filled plane, or with a warning of a field, did no better than predicting no change, and those with a gap of over 6 eV were about 1.2 eV off. The work and the dipole are unchecked. About a fifth of the library was added after this comparison: most of its magnets, ordered alloys and semimetals, every crystal of over 24 atoms, and those with Pr, Nd or a noble gas.", "properties": {"valence offset": {"bar": "missed, with a mean error in a change of 0.92 eV, against a bar of 0.35 and 1.76 for predicting no change", "least_change_taken_as_resolved": "0.95 eV"}, "conduction offset": {"bar": "missed, with a mean error in a change of 0.70 eV, against a bar of 0.35 and 1.42 for predicting no change", "least_change_taken_as_resolved": "0.95 eV"}}}, "known_limit": "Our DFT code often warns that a k-mesh, which is shifted off Γ, lacks the crystal's symmetry. For 107 bulk crystals with that warning, the HSE06 gaps were within 0.1 eV of VASP's. Its effect on the slabs is untested.", "warnings": ["ScAl₃N₄ is a small ordered cell, which stands for a crystal whose mixed atoms are usually disordered. Its gap and band edges may differ from a random one's by a few tenths of an eV.", "GeSb₂Te₄ is a small ordered cell, which stands for a crystal whose mixed atoms are usually disordered. Its gap and band edges may differ from a random one's by a few tenths of an eV.", "Nothing tests how far the two crystals would react in time, or whether this interface could be grown. Other faces, endings or oxygen contents can give very different values."], "caution": "Some of these results are doubtful; see the notes after them.", "substrate": {"formula": "ScAl3N4", "space_group": "Cm", "lattice_lengths_A": [11.554, 3.202, 5.592], "face": "(010)", "cells_in_the_ending": 1, "outer_planes_before_relaxing": "ScAl₃N₄, ScAl₃N₄ at 1.6 Å", "on_the_relaxed_bare_face": "each element's outermost atom lies at a depth of 0.0 Å for Sc, 0.1 Å for N and 0.4 Å for Al", "hse06_gap_eV": 5.04, "r2scan_rvv10_gap_without_spin_orbit_coupling_eV": 4.23, "spin_orbit_coupling_included": false, "bare_ionisation_energy_eV": 6.02, "bare_electron_affinity_eV": 0.98}, "film": {"formula": "GeSb2Te4", "space_group": "R-3m", "lattice_lengths_A": [4.26, 4.26, 41.25], "face": "(0001)", "cells_in_the_ending": 1, "outer_planes_before_relaxing": "Te, Sb at 1.7 Å", "on_the_relaxed_bare_face": "each element's outermost atom lies at a depth of 0.0 Å for Te, 1.7 Å for Sb and 5.3 Å for Ge", "note": "The lattice lengths are the unstrained crystal's, and the bare levels the strained film's.", "hse06_gap_eV": 0.12, "r2scan_rvv10_gap_without_spin_orbit_coupling_eV": 0.31, "spin_orbit_coupling_included": true, "bare_ionisation_energy_eV": 4.62, "bare_electron_affinity_eV": 4.5}, "fit": "7 cells of GeSb₂Te₄(0001) on 2 of ScAl₃N₄(010), with [5-4-10] along [001], in 113.1 Å² and 290 atoms; the film is strained by +3.6% and −0.8% in the plane and −1.5% along its normal", "values": {"valence_offset_eV": 1.44, "conduction_offset_eV": -3.48, "work_of_separation_J_per_m2": 0.48, "shortest_distance_across_A": 2.93, "interface_dipole_eV": 0.04, "alignment": "straddling (type I), with the lower conduction edge in GeSb₂Te₄ and the higher valence edge in GeSb₂Te₄"}, "standard_errors": {}, "definitions": {"valence_offset_eV": "The film's valence edge less the substrate's.", "conduction_offset_eV": "The film's conduction edge less the substrate's.", "work_of_separation_J_per_m2": "The energy to part the interface into two relaxed slabs, with the film still strained.", "shortest_distance_across_A": "The shortest distance between an atom of the substrate and one of the film.", "interface_dipole_eV": "How far joining raises the film's levels against the substrate's, from where a common vacuum level puts them."}, "search": ["the learned potential PET-MAD, with D3's dispersion, relaxed 32 placings, and has a work of separation of 0.52 J/m² for this one", "ScAl₃N₄ ends, before relaxing and in one cell of its face, in ScAl₃N₄, ScAl₃N₄ at 1.6 Å", "GeSb₂Te₄ ends, before relaxing and in one cell of its face, in Te, Sb at 1.7 Å", "ScAl₃N₄'s indices are on its ordered cell's axes, and its (010) is the (11-20) face of its parent wurtzite"], "other_endings": [], "bonding": "shortest distance across 2.93 Å (Te–Sc, the film's atom first); contacts within 1.17 times their covalent radii and 0.7 Å of both atoms' shortest: Te–Sc 2.7 per nm² at 2.93–3.42 Å, Te–Al 1.8 per nm² at 2.97–3.02 Å", "structure": {"cell_A": [[-11.184, 0.0, 0.0], [-5.592, -10.111, 0.0], [0.0, 0.0, 57.6]], "symbols": "Sc Al Al Al N N N N Sc Al Al Al N N N N Sc Al Al Al N N N N Sc Al Al Al N N N N Sc Al Al Al N N N N Sc Al Al Al N N N N Sc Al Al Al N N N N Sc Al Al Al N N N N Sc Al Al Al N N N N Sc Al Al Al N N N N Sc Al Al Al N N N N Sc Al Al Al N N N N Sc Al Al Al N N N N Sc Al Al Al N N N N Sc Al Al Al N N N N Sc Al Al Al N N N N Sc Al Al Al N N N N Sc Al Al Al N N N N Sc Al Al Al N N N N Sc Al Al Al N N N N Sc Al Al Al N N N N Sc Al Al Al N N N N Sc Al Al Al N N N N Sc Al Al Al N N N N Te Sb Te Ge Te Sb Te Te Sb Te Ge Te Sb Te Te Sb Te Ge Te Sb Te Te Sb Te Ge Te Sb Te Te Sb Te Ge Te Sb Te Te Sb Te Ge Te Sb Te Te Sb Te Ge Te Sb Te Te Sb Te Ge Te Sb Te Te Sb Te Ge Te Sb Te Te Sb Te Ge Te Sb Te Te Sb Te Ge Te Sb Te Te Sb Te Ge Te Sb Te Te Sb Te Ge Te Sb Te Te Sb Te Ge Te Sb Te", "substrate_atoms": 192, "positions_from_the_learned_potential_A": [[-8.47, -5.12, 6.54], [-6.7, -7.4, 7.12], [-8.17, -9.98, 6.99], [-6.78, -2.45, 7.03], [-6.54, -5.64, 6.83], [-8.33, -8.18, 6.91], [-6.63, -0.71, 6.62], [-8.41, -3.18, 6.9], [-11.16, -0.05, 8.22], [-9.32, -2.51, 8.36], [-11.2, -5.01, 8.32], [-9.35, -7.56, 8.36], [-9.18, -0.6, 8.36], [-11.18, -3.05, 8.37], [-9.46, -5.7, 8.24], [-11.18, -8.08, 8.41], [-8.41, -5.07, 9.9], [-6.5, -7.5, 10.01], [-8.34, -10.08, 9.96], [-6.55, -2.51, 9.99], [-6.41, -5.59, 9.96], [-8.36, -8.1, 9.97], [-6.6, -0.63, 9.9], [-8.4, -2.99, 9.98], [-11.18, -0.0, 11.55], [-9.28, -2.43, 11.55], [-11.15, -5.0, 11.55], [-9.32, -7.57, 11.55], [-9.19, -0.53, 11.55], [-11.14, -3.04, 11.55], [-9.43, -5.7, 11.55], [-11.18, -8.03, 11.55], [-8.39, -5.06, 13.15], [-6.48, -7.49, 13.15], [-8.35, -10.06, 13.15], [-6.53, -2.51, 13.15], [-6.39, -5.58, 13.15], [-8.35, -8.1, 13.15], [-6.63, -0.64, 13.15], [-8.39, -2.98, 13.15], [-11.18, -0.0, 14.75], [-9.28, -2.43, 14.75], [-11.15, -5.0, 14.75], [-9.32, -7.57, 14.75], [-9.19, -0.53, 14.75], [-11.14, -3.04, 14.75], [-9.43, -5.7, 14.75], [-11.18, -8.03, 14.75], [-8.39, -5.06, 16.35], [-6.48, -7.49, 16.35], [-8.35, -10.06, 16.35], [-6.53, -2.51, 16.35], [-6.39, -5.58, 16.35], [-8.35, -8.1, 16.35], [-6.63, -0.64, 16.35], [-8.39, -2.98, 16.35], [-11.18, -0.0, 17.95], [-9.28, -2.43, 17.95], [-11.15, -5.0, 17.95], [-9.32, -7.57, 17.95], [-9.19, -0.53, 17.95], [-11.14, -3.04, 17.95], [-9.43, -5.7, 17.95], [-11.18, -8.03, 17.95], [-8.39, -5.07, 19.58], [-6.49, -7.5, 19.54], [-8.35, -10.06, 19.55], [-6.53, -2.5, 19.54], [-6.4, -5.59, 19.55], [-8.36, -8.09, 19.54], [-6.61, -0.63, 19.59], [-8.38, -2.99, 19.53], [-11.19, -0.02, 21.21], [-9.29, -2.46, 21.1], [-11.16, -5.01, 21.14], [-9.36, -7.57, 21.12], [-9.19, -0.56, 21.13], [-11.16, -3.05, 21.1], [-9.42, -5.69, 21.22], [-11.2, -8.05, 21.09], [-8.39, -5.12, 22.9], [-6.51, -7.56, 22.73], [-8.41, -10.06, 22.75], [-6.56, -2.55, 22.74], [-6.4, -5.66, 22.76], [-8.39, -8.1, 22.73], [-6.67, -0.69, 22.89], [-8.39, -3.05, 22.7], [-0.09, -0.04, 24.51], [-9.48, -2.39, 24.06], [-11.07, -4.94, 24.15], [-9.58, -7.53, 24.1], [-9.36, -0.6, 24.24], [-11.14, -3.13, 24.13], [-9.49, -5.76, 24.49], [-11.22, -8.23, 24.12], [-2.88, -5.12, 6.54], [-12.29, -7.4, 7.12], [-13.76, -9.98, 6.99], [-12.37, -2.45, 7.03], [-12.13, -5.64, 6.83], [-13.92, -8.18, 6.91], [-1.04, -0.71, 6.62], [-2.81, -3.18, 6.9], [-5.57, -0.05, 8.22], [-3.72, -2.51, 8.36], [-5.61, -5.01, 8.32], [-14.95, -7.56, 8.36], [-3.59, -0.6, 8.36], [-5.59, -3.05, 8.37], [-3.86, -5.7, 8.24], [-5.59, -8.08, 8.41], [-2.82, -5.07, 9.9], [-12.09, -7.5, 10.01], [-13.94, -10.08, 9.96], [-12.14, -2.51, 9.99], [-12.0, -5.59, 9.96], [-13.96, -8.1, 9.97], [-1.01, -0.63, 9.9], [-2.81, -2.99, 9.98], [-5.59, -0.0, 11.55], [-3.69, -2.43, 11.55], [-5.56, -5.0, 11.55], [-14.91, -7.57, 11.55], [-3.59, -0.53, 11.55], [-5.55, -3.04, 11.55], [-3.83, -5.7, 11.55], [-5.59, -8.03, 11.55], [-13.98, -5.06, 13.15], [-12.07, -7.49, 13.15], [-13.94, -10.06, 13.15], [-12.12, -2.51, 13.15], [-11.98, -5.58, 13.15], [-13.94, -8.1, 13.15], [-1.04, -0.64, 13.15], [-2.79, -2.98, 13.15], [-5.59, -0.0, 14.75], [-3.69, -2.43, 14.75], [-5.56, -5.0, 14.75], [-14.91, -7.57, 14.75], [-3.59, -0.53, 14.75], [-5.55, -3.04, 14.75], [-3.83, -5.7, 14.75], [-5.59, -8.03, 14.75], [-13.98, -5.06, 16.35], [-12.07, -7.49, 16.35], [-13.94, -10.06, 16.35], [-12.12, -2.51, 16.35], [-11.98, -5.58, 16.35], [-13.94, -8.1, 16.35], [-1.04, -0.64, 16.35], [-2.79, -2.98, 16.35], [-5.59, -0.0, 17.95], [-3.69, -2.43, 17.95], [-5.56, -5.0, 17.95], [-14.91, -7.57, 17.95], [-3.59, -0.53, 17.95], [-5.55, -3.04, 17.95], [-3.83, -5.7, 17.95], [-5.59, -8.03, 17.95], [-13.99, -5.07, 19.58], [-12.09, -7.5, 19.53], [-13.94, -10.07, 19.56], [-12.12, -2.5, 19.53], [-11.99, -5.59, 19.54], [-13.95, -8.1, 19.54], [-1.03, -0.63, 19.57], [-2.79, -3.0, 19.51], [-5.61, -0.02, 21.26], [-3.7, -2.45, 21.07], [-5.56, -5.03, 21.15], [-14.95, -7.58, 21.12], [-3.62, -0.54, 21.11], [-5.57, -3.06, 21.12], [-3.83, -5.7, 21.22], [-5.61, -8.06, 21.11], [-13.98, -5.1, 22.88], [-12.13, -7.55, 22.7], [-13.99, -10.11, 22.77], [-12.15, -2.5, 22.71], [-12.02, -5.65, 22.72], [-13.97, -8.15, 22.71], [-1.09, -0.64, 22.83], [-2.79, -3.02, 22.65], [-5.7, -0.04, 24.59], [-3.92, -2.34, 23.93], [-5.4, -5.02, 24.18], [-15.07, -7.59, 24.14], [-3.8, -0.58, 24.19], [-5.49, -3.21, 24.15], [-3.79, -5.81, 24.5], [-5.58, -8.2, 24.19], [-9.19, -10.04, 51.06], [-9.95, -7.65, 49.39], [-7.53, -8.16, 47.4], [-3.48, -0.01, 45.77], [-9.87, -7.71, 44.09], [-11.45, -9.65, 42.11], [-3.45, -0.02, 40.44], [-9.91, -7.68, 37.54], [-7.5, -8.17, 35.87], [-9.08, -10.11, 33.88], [-9.87, -7.71, 32.22], [-11.45, -9.61, 30.61], [-3.55, -0.09, 28.78], [-9.67, -7.88, 27.03], [-4.4, -4.26, 51.06], [-5.16, -1.88, 49.39], [-2.73, -2.38, 47.4], [-4.28, -4.34, 45.77], [-5.07, -1.93, 44.09], [-6.66, -3.87, 42.11], [-4.24, -4.36, 40.44], [-5.12, -1.9, 37.54], [-2.7, -2.39, 35.87], [-4.29, -4.33, 33.88], [-5.08, -1.93, 32.22], [-6.6, -3.79, 30.46], [-4.27, -4.5, 28.59], [-4.99, -1.9, 27.04], [-7.59, -1.37, 51.06], [-13.95, -9.1, 49.39], [-11.52, -9.6, 47.4], [-7.47, -1.45, 45.77], [-13.86, -9.15, 44.09], [-9.85, -0.98, 42.11], [-7.44, -1.47, 40.44], [-13.91, -9.13, 37.54], [-11.49, -9.62, 35.87], [-7.48, -1.44, 33.88], [-13.87, -9.15, 32.22], [-9.84, -0.91, 30.57], [-7.46, -1.58, 28.56], [-13.78, -9.06, 26.59], [-8.39, -5.71, 51.06], [-9.15, -3.32, 49.39], [-6.73, -3.82, 47.4], [-8.27, -5.78, 45.77], [-9.07, -3.37, 44.09], [-10.65, -5.32, 42.11], [-8.24, -5.8, 40.44], [-9.11, -3.35, 37.54], [-6.7, -3.84, 35.87], [-8.28, -5.78, 33.88], [-9.07, -3.38, 32.22], [-10.62, -5.34, 30.64], [-8.15, -5.93, 28.57], [-8.87, -3.47, 26.86], [-11.59, -2.82, 51.06], [-1.17, -0.43, 49.39], [-9.92, -0.93, 47.4], [-11.47, -2.89, 45.77], [-1.08, -0.49, 44.09], [-2.66, -2.43, 42.11], [-11.43, -2.91, 40.44], [-1.12, -0.46, 37.54], [-9.89, -0.95, 35.87], [-11.48, -2.89, 33.88], [-1.08, -0.49, 32.22], [-2.59, -2.48, 30.61], [-11.35, -3.2, 28.53], [-1.09, -0.7, 27.16], [-12.38, -7.15, 51.06], [-13.15, -4.76, 49.39], [-10.72, -5.27, 47.4], [-12.27, -7.23, 45.77], [-13.06, -4.82, 44.09], [-14.64, -6.76, 42.11], [-12.23, -7.25, 40.44], [-13.11, -4.79, 37.54], [-10.69, -5.28, 35.87], [-12.28, -7.22, 33.88], [-13.07, -4.82, 32.22], [-14.62, -6.72, 30.51], [-12.3, -7.31, 28.4], [-12.87, -4.93, 26.73], [-5.19, -8.59, 51.06], [-5.96, -6.21, 49.39], [-14.71, -6.71, 47.4], [-5.08, -8.67, 45.77], [-5.87, -6.26, 44.09], [-7.46, -8.21, 42.11], [-5.04, -8.69, 40.44], [-5.92, -6.24, 37.54], [-14.68, -6.73, 35.87], [-5.09, -8.66, 33.88], [-5.88, -6.27, 32.22], [-7.34, -8.17, 30.55], [-5.0, -8.89, 28.58], [-5.85, -6.26, 26.85]], "relaxed_positions_A": [[-8.47, -5.12, 6.54], [-6.7, -7.4, 7.12], [-8.17, -9.98, 6.99], [-6.78, -2.45, 7.03], [-6.54, -5.64, 6.83], [-8.33, -8.18, 6.91], [-6.63, -0.71, 6.62], [-8.41, -3.18, 6.9], [-11.16, -0.05, 8.22], [-9.32, -2.51, 8.36], [-11.2, -5.01, 8.32], [-9.35, -7.56, 8.36], [-9.18, -0.6, 8.36], [-11.18, -3.05, 8.37], [-9.46, -5.7, 8.24], [-11.18, -8.08, 8.41], [-8.41, -5.07, 9.9], [-6.5, -7.5, 10.01], [-8.34, -10.08, 9.96], [-6.55, -2.51, 9.99], [-6.41, -5.59, 9.96], [-8.36, -8.1, 9.97], [-6.6, -0.63, 9.9], [-8.4, -2.99, 9.98], [-11.18, -0.0, 11.55], [-9.28, -2.43, 11.55], [-11.15, -5.0, 11.55], [-9.32, -7.57, 11.55], [-9.19, -0.53, 11.55], [-11.14, -3.04, 11.55], [-9.43, -5.7, 11.55], [-11.18, -8.03, 11.55], [-8.39, -5.06, 13.15], [-6.48, -7.49, 13.15], [-8.35, -10.06, 13.15], [-6.53, -2.51, 13.15], [-6.39, -5.58, 13.15], [-8.35, -8.1, 13.15], [-6.63, -0.64, 13.15], [-8.39, -2.98, 13.15], [-11.18, -0.0, 14.75], [-9.28, -2.43, 14.75], [-11.15, -5.0, 14.75], [-9.32, -7.57, 14.75], [-9.19, -0.53, 14.75], [-11.14, -3.04, 14.75], [-9.43, -5.7, 14.75], [-11.18, -8.03, 14.75], [-8.39, -5.06, 16.35], [-6.48, -7.49, 16.35], [-8.35, -10.06, 16.35], [-6.53, -2.51, 16.35], [-6.39, -5.58, 16.35], [-8.35, -8.1, 16.35], [-6.63, -0.64, 16.35], [-8.39, -2.98, 16.35], [-11.18, -0.0, 17.95], [-9.28, -2.43, 17.95], [-11.15, -5.0, 17.95], [-9.32, -7.57, 17.95], [-9.19, -0.53, 17.95], [-11.14, -3.04, 17.95], [-9.43, -5.7, 17.95], [-11.18, -8.03, 17.95], [-8.39, -5.08, 19.58], [-6.49, -7.5, 19.54], [-8.35, -10.05, 19.55], [-6.53, -2.5, 19.54], [-6.39, -5.59, 19.56], [-8.36, -8.09, 19.55], [-6.61, -0.62, 19.59], [-8.38, -3.0, 19.53], [-11.19, -0.03, 21.23], [-9.28, -2.46, 21.1], [-11.15, -5.01, 21.14], [-9.36, -7.56, 21.12], [-9.19, -0.56, 21.13], [-11.16, -3.04, 21.11], [-9.42, -5.69, 21.23], [-11.2, -8.06, 21.1], [-8.38, -5.13, 22.91], [-6.51, -7.57, 22.73], [-8.41, -10.06, 22.76], [-6.56, -2.55, 22.75], [-6.4, -5.66, 22.76], [-8.39, -8.1, 22.73], [-6.67, -0.69, 22.9], [-8.39, -3.06, 22.7], [-0.11, -0.06, 24.53], [-9.48, -2.39, 24.04], [-11.06, -4.94, 24.16], [-9.58, -7.54, 24.09], [-9.37, -0.6, 24.24], [-11.14, -3.13, 24.15], [-9.49, -5.77, 24.52], [-11.22, -8.24, 24.13], [-2.88, -5.12, 6.54], [-12.29, -7.4, 7.12], [-13.76, -9.98, 6.99], [-12.37, -2.45, 7.03], [-12.13, -5.64, 6.83], [-13.92, -8.18, 6.91], [-1.04, -0.71, 6.62], [-2.81, -3.18, 6.9], [-5.57, -0.05, 8.22], [-3.72, -2.51, 8.36], [-5.61, -5.01, 8.32], [-14.95, -7.56, 8.36], [-3.59, -0.6, 8.36], [-5.59, -3.05, 8.37], [-3.86, -5.7, 8.24], [-5.59, -8.08, 8.41], [-2.82, -5.07, 9.9], [-12.09, -7.5, 10.01], [-13.94, -10.08, 9.96], [-12.14, -2.51, 9.99], [-12.0, -5.59, 9.96], [-13.96, -8.1, 9.97], [-1.01, -0.63, 9.9], [-2.81, -2.99, 9.98], [-5.59, -0.0, 11.55], [-3.69, -2.43, 11.55], [-5.56, -5.0, 11.55], [-14.91, -7.57, 11.55], [-3.59, -0.53, 11.55], [-5.55, -3.04, 11.55], [-3.83, -5.7, 11.55], [-5.59, -8.03, 11.55], [-13.98, -5.06, 13.15], [-12.07, -7.49, 13.15], [-13.94, -10.06, 13.15], [-12.12, -2.51, 13.15], [-11.98, -5.58, 13.15], [-13.94, -8.1, 13.15], [-1.04, -0.64, 13.15], [-2.79, -2.98, 13.15], [-5.59, -0.0, 14.75], [-3.69, -2.43, 14.75], [-5.56, -5.0, 14.75], [-14.91, -7.57, 14.75], [-3.59, -0.53, 14.75], [-5.55, -3.04, 14.75], [-3.83, -5.7, 14.75], [-5.59, -8.03, 14.75], [-13.98, -5.06, 16.35], [-12.07, -7.49, 16.35], [-13.94, -10.06, 16.35], [-12.12, -2.51, 16.35], [-11.98, -5.58, 16.35], [-13.94, -8.1, 16.35], [-1.04, -0.64, 16.35], [-2.79, -2.98, 16.35], [-5.59, -0.0, 17.95], [-3.69, -2.43, 17.95], [-5.56, -5.0, 17.95], [-14.91, -7.57, 17.95], [-3.59, -0.53, 17.95], [-5.55, -3.04, 17.95], [-3.83, -5.7, 17.95], [-5.59, -8.03, 17.95], [-13.99, -5.08, 19.58], [-12.08, -7.5, 19.53], [-13.94, -10.06, 19.56], [-12.12, -2.5, 19.53], [-11.99, -5.59, 19.55], [-13.95, -8.09, 19.55], [-1.02, -0.63, 19.58], [-2.78, -3.0, 19.52], [-5.61, -0.03, 21.27], [-3.7, -2.45, 21.07], [-5.56, -5.02, 21.16], [-14.95, -7.58, 21.12], [-3.61, -0.54, 21.12], [-5.57, -3.05, 21.13], [-3.82, -5.7, 21.23], [-5.61, -8.06, 21.11], [-13.98, -5.11, 22.89], [-12.13, -7.56, 22.7], [-13.99, -10.1, 22.77], [-12.15, -2.51, 22.72], [-12.01, -5.65, 22.73], [-13.97, -8.14, 22.71], [-1.09, -0.64, 22.84], [-2.79, -3.04, 22.66], [-5.71, -0.05, 24.59], [-3.91, -2.34, 23.93], [-5.4, -5.01, 24.19], [-15.09, -7.59, 24.12], [-3.8, -0.58, 24.19], [-5.49, -3.2, 24.16], [-3.8, -5.82, 24.53], [-5.59, -8.22, 24.18], [-9.2, -10.03, 51.13], [-9.97, -7.64, 49.47], [-7.54, -8.14, 47.48], [-3.49, 0.01, 45.84], [-9.88, -7.69, 44.17], [-11.46, -9.64, 42.19], [-3.46, -0.01, 40.51], [-9.93, -7.67, 37.62], [-7.51, -8.16, 35.95], [-9.1, -10.09, 33.96], [-9.89, -7.7, 32.29], [-11.49, -9.59, 30.67], [-3.6, -0.08, 28.84], [-9.69, -7.88, 27.04], [-4.41, -4.25, 51.13], [-5.17, -1.86, 49.47], [-2.75, -2.37, 47.48], [-4.29, -4.33, 45.84], [-5.09, -1.92, 44.17], [-6.67, -3.86, 42.19], [-4.26, -4.34, 40.51], [-5.13, -1.89, 37.62], [-2.72, -2.38, 35.95], [-4.3, -4.32, 33.96], [-5.09, -1.92, 32.29], [-6.62, -3.79, 30.55], [-4.32, -4.51, 28.64], [-5.03, -1.9, 27.07], [-7.61, -1.36, 51.13], [-13.96, -9.08, 49.47], [-11.53, -9.59, 47.48], [-7.49, -1.44, 45.84], [-13.87, -9.14, 44.17], [-9.87, -0.97, 42.19], [-7.45, -1.45, 40.51], [-13.92, -9.11, 37.62], [-11.5, -9.6, 35.95], [-7.5, -1.43, 33.96], [-13.88, -9.14, 32.29], [-9.86, -0.9, 30.63], [-7.49, -1.57, 28.6], [-13.79, -9.14, 26.7], [-8.4, -5.69, 51.13], [-9.17, -3.31, 49.47], [-6.74, -3.81, 47.48], [-8.29, -5.77, 45.84], [-9.08, -3.36, 44.17], [-10.66, -5.3, 42.19], [-8.25, -5.79, 40.51], [-9.13, -3.33, 37.62], [-6.71, -3.83, 35.95], [-8.3, -5.76, 33.96], [-9.09, -3.36, 32.29], [-10.63, -5.3, 30.69], [-8.16, -5.93, 28.62], [-8.91, -3.47, 26.89], [-11.6, -2.8, 51.13], [-1.18, -0.42, 49.47], [-9.94, -0.92, 47.48], [-11.48, -2.88, 45.84], [-1.09, -0.47, 44.17], [-2.68, -2.41, 42.19], [-11.45, -2.9, 40.51], [-1.14, -0.45, 37.62], [-9.91, -0.94, 35.95], [-11.49, -2.87, 33.96], [-1.1, -0.47, 32.29], [-2.61, -2.46, 30.68], [-11.4, -3.2, 28.55], [-1.12, -0.68, 27.21], [-12.4, -7.14, 51.13], [-13.16, -4.75, 49.47], [-10.74, -5.25, 47.48], [-12.28, -7.21, 45.84], [-13.08, -4.81, 44.17], [-14.66, -6.75, 42.19], [-12.25, -7.23, 40.51], [-13.12, -4.78, 37.62], [-10.71, -5.27, 35.95], [-12.29, -7.21, 33.96], [-13.08, -4.81, 32.29], [-14.63, -6.72, 30.56], [-12.31, -7.3, 28.42], [-12.97, -4.92, 26.74], [-5.21, -8.58, 51.13], [-5.97, -6.19, 49.47], [-14.73, -6.7, 47.48], [-5.09, -8.66, 45.84], [-5.89, -6.25, 44.17], [-7.47, -8.19, 42.19], [-5.06, -8.68, 40.51], [-5.93, -6.22, 37.62], [-14.7, -6.71, 35.95], [-5.1, -8.65, 33.96], [-5.89, -6.25, 32.29], [-7.38, -8.14, 30.63], [-5.04, -8.88, 28.68], [-5.87, -6.29, 26.88]], "largest_force_eV_per_A": 0.039}, "notes_on_the_results": {"warnings": ["Spin–orbit coupling may close or invert GeSb₂Te₄'s gap, so its edges may be out by a few tenths of an eV.", "The comparison with measurements had no search of the whole zone, and took every spin–orbit shift from r²SCAN, so it doesn't test how the edges of GeSb₂Te₄ are found here."]}, "run_times": ["structure search with the learned potential PET-MAD and D3 (290 atoms): 493 s on 16 vCPUs (Intel Xeon).", "r²SCAN+rVV10 potentials and edges of a bulk crystal in our DFT code, 2 runs (7 to 8 atoms): 4 to 18 s each on 16 vCPUs (AMD EPYC, Intel Xeon).", "HSE06 band edges of a bulk crystal in our DFT code, 2 runs (7 to 8 atoms): 8 to 31 s each on 16 vCPUs (AMD EPYC).", "r²SCAN+rVV10 relaxation of a slab in our DFT code, 3 runs (98 to 290 atoms): 57 to 1,419 s each on 16 vCPUs (AMD EPYC).", "r²SCAN+rVV10 single point of a slab in our DFT code, 3 runs (98 to 290 atoms): 50 to 999 s each on 16 vCPUs (AMD EPYC).", "HSE06 band edges of ScAl₃N₄, at listed points and over the zone, in our DFT code (8 atoms): 13 s on 16 vCPUs (AMD EPYC).", "HSE06 band edges of GeSb₂Te₄, at listed points and over the zone, in our DFT code (7 atoms): 35 s on 16 vCPUs (Intel Xeon).", "HSE06 band edges of GeSb₂Te₄ over the zone, without and with spin–orbit coupling, each started from r²SCAN, in our DFT code (7 atoms): 131 s on 16 vCPUs (Intel Xeon)."]}